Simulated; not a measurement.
{"subject": "Segregation of O to the Σ5 (001) twist boundary of Rh (fcc)", "series": ["Guests at the Σ5 (001) twist boundary of Rh (fcc), in which the guest changes", "O at the grain boundaries of Rh (fcc), in which the boundary changes", "O at the Σ5 (001) twist boundary of fcc metals, in which the host changes"], "method": "Plane-wave PAW r²SCAN, at a cutoff of 540 eV, with no spin–orbit coupling, zero-point energy or entropy. The periodic cell has 150 sites and one guest for every 0.72 nm² of the boundary, 8.5 Å from its images. Its size is fixed, and its second boundary, whose atoms are held, is 13.6 Å away. The learned potential PET-MAD proposed forms at the boundary from 211 starts. r²SCAN relaxed 22 of those forms, mostly the likeliest to be lowest. The perfect crystal, in a cell of 108 sites, was searched likewise. The starts had the guest both on sites and in holes, and an atom that it replaces goes to the perfect crystal. The boundary has more symmetry than the whole cell, so some of the forms that were relaxed may be near copies. Only the lowest of any that match is listed. A guest beside a vacancy wasn't tried, and a large one may lie lower there. Relaxations ran to 0.015 eV/Å, looser than the program's default, on 5 k-points with a Gaussian smearing of 0.25 eV. Each energy is a single point on 27 k-points, at a smearing of 0.15 eV, with a search for lower electronic states, extrapolated to no smearing. In those the program solves a few k-points and interpolates to the rest, which isn't its default, and the search's trials take a coarser mesh. The other cells' meshes are about as dense. The other methods are such single points on r²SCAN's lowest structures, scaled to their own volume of Rh: PBEsol (510 eV, lengths × 0.9943) and RPBE (510 eV, lengths × 1.0142). Neighbours are an element's atoms up to 1.25 times as far as its nearest. A segregation energy is a form's energy less that of the guest's lowest form in the perfect crystal, so a negative one means that the boundary binds it. Whether the guest would dissolve or precipitate isn't tested.", "known_errors": "In our tests on 14 cases in metals, twice the area moved the lowest segregation energy by 0.04 eV on average (6% of the mean size, and at most 0.20 eV), and the change in the work of separation by 0.05 eV on average (5% of the mean size, and at most 0.39 eV). Harder searches on other potentials found a form over 0.05 eV lower, in the bulk or at the boundary, in none of 40 random cases, and on the faces in 1 of 40.", "lab_check": "This sort missed its lab check, of segregation energies in metals. Differences between guests' enthalpies in one metal were off by 0.43 eV, or 139% of their measured size. The median of three of our higher-energy boundaries stood for a polycrystal. Ours is the lowest site's energy at 0 K, while a measurement is made hot, and averages over many sites.", "clean_boundary": {"method": "r²SCAN", "crystal": "fcc", "sigma": 5, "disorientation_deg": 36.87, "energy_J_m2": 1.203, "excess_volume_A": 0.25, "work_of_separation_J_m2": 4.09, "roomiest_hole_radius_A": 2.0, "roomiest_hole_radius_in_the_bulk_A": 1.9, "repeat_in_coincidence_cells": 1, "found_by": "A search of 1,241 trials on interatomic potentials, ranked by the learned PET-MAD, varied the grains' slide, the boundary's number of atoms and its repeat, at the crystal's composition. r²SCAN relaxed the lowest candidates, and this is the lowest of those that ended soundly, or the simplest that ties with it. Another form lies within 3% of its energy."}, "in_the_perfect_crystal": [{"form": "interstitial", "r²SCAN": {"nearest_site_of_the_clean_cell_A": 1.64, "guest_to_neighbours_A": {"Rh": [1.91, 1.91, 1.91, 1.91]}, "guest_Voronoi_volume_A3": 10.2, "largest_move_of_the_host_A": 0.26, "guest_Bader_charge_e": -0.87}}, {"form": "in place of Rh", "r²SCAN": {"site_without_the_guest": {"neighbours": "12 Rh at a mean 2.69 Å", "Voronoi_volume_A3": 13.7}, "guest_off_that_site_A": 1.05, "guest_to_neighbours_A": {"Rh": [1.97, 1.97, 1.97]}, "guest_Voronoi_volume_A3": 12.9, "largest_move_of_the_host_A": 0.07, "guest_Bader_charge_e": -0.8, "above_the_lowest_eV": 0.29}}], "at_the_boundary": [{"form": "interstitial, on the plane", "r²SCAN": {"nearest_site_of_the_clean_cell_A": 1.77, "guest_to_neighbours_A": {"Rh": [1.94, 1.94, 1.94, 1.94]}, "guest_Voronoi_volume_A3": 11.2, "largest_move_of_the_host_A": 0.19, "guest_Bader_charge_e": -0.87, "segregation_energy_eV": -1.34}}, {"form": "in place of Rh, 0.4 Å from the plane", "r²SCAN": {"site_without_the_guest": {"neighbours": "10 Rh at a mean 2.65 Å", "Voronoi_volume_A3": 14.5}, "guest_off_that_site_A": 1.05, "guest_to_neighbours_A": {"Rh": [1.97, 2.0, 2.12, 2.3]}, "guest_Voronoi_volume_A3": 13.3, "largest_move_of_the_host_A": 0.31, "guest_Bader_charge_e": -0.85, "segregation_energy_eV": -1.04}}, {"form": "interstitial, on the plane", "r²SCAN": {"nearest_site_of_the_clean_cell_A": 1.65, "guest_to_neighbours_A": {"Rh": [1.92, 1.95, 2.0, 2.02]}, "guest_Voronoi_volume_A3": 10.6, "largest_move_of_the_host_A": 0.3, "guest_Bader_charge_e": -0.88, "segregation_energy_eV": -1.04}}, {"form": "interstitial, 1.7 Å from the plane", "r²SCAN": {"nearest_site_of_the_clean_cell_A": 1.35, "guest_to_neighbours_A": {"Rh": [1.96, 1.96, 1.98, 1.98]}, "guest_Voronoi_volume_A3": 11.1, "largest_move_of_the_host_A": 0.65, "guest_Bader_charge_e": -0.87, "segregation_energy_eV": -0.96}}], "lowest_form": {"segregation_energy_eV": {"r²SCAN": -1.34, "PBEsol": -1.49, "RPBE": -1.27}, "agreement": "The methods agree on the sign. In r²SCAN, PBEsol and RPBE the boundary binds the guest. They span 0.22 eV, or 15% of the largest."}, "cohesion": {"method": "The cell is parted at the weakest cut that was found for the clean boundary (others may be as weak) by 13 Å of vacuum, with a dipole correction, and relaxed. The change in the work of separation is the guest's energy on the faces less that in its lowest form at the boundary (Rice and Wang's measure), so a positive one strengthens it and a negative one embrittles it. This is ideal brittle parting, with no plasticity, and it matters only as far as the guest gathers there. r²SCAN relaxed 5 of the potential's forms on the faces.", "lab_check": "This sort passed its lab check, of the sign of a guest's effect on cohesion in metals. Most of those measurements are loose, and the size of the change is unchecked.", "with_the_guest_in_its_lowest_form_on_or_just_under_either_face": {"form": "added, 1.0 Å beyond the outermost plane of a face", "r²SCAN": {"guest_to_neighbours_A": {"Rh": [2.12, 2.12, 2.12, 2.13]}, "largest_move_of_the_host_A": 0.05, "guest_Bader_charge_e": -0.87, "change_in_work_function_eV": 0.13, "segregation_energy_eV": -3.24}, "change_in_work_of_separation_eV_per_guest": {"r²SCAN": -1.9, "PBEsol": -2.07, "RPBE": -1.88}, "at_this_coverage": {"r²SCAN": {"J_m2": -0.42, "percent_of_the_clean_work": -10.3}}, "agreement": "The methods agree on the sign. In r²SCAN, PBEsol and RPBE it lowers the work of separation of the boundary. They span 0.19 eV, or 9% of the largest."}, "with_the_guest_left_where_that_cut_finds_it": {"form": "added, 1.4 Å beyond the outermost plane of a face", "r²SCAN": {"guest_to_neighbours_A": {"Rh": [1.88, 1.88]}, "largest_move_of_the_host_A": 0.15, "guest_Bader_charge_e": -0.75, "change_in_work_function_eV": 0.24, "segregation_energy_eV": -3.01}, "change_in_work_of_separation_eV_per_guest": {"r²SCAN": -1.67, "PBEsol": -1.84, "RPBE": -1.83}, "at_this_coverage": {"r²SCAN": {"J_m2": -0.37, "percent_of_the_clean_work": -9.1}}, "agreement": "The methods agree on the sign. In r²SCAN, PBEsol and RPBE it lowers the work of this parting, which isn't the easiest. They span 0.17 eV, or 9% of the largest."}}, "structure": {"about": "The lowest form at the boundary, relaxed in r²SCAN, in Å, from the guest outwards. The boundary is normal to z.", "cell": [[6.009, 6.009, 0.0], [-6.009, 6.009, 0.0], [-1.795, 2.99, 29.013]], "atoms": "O 0.00 0.00 0.00; Rh 0.62 -1.40 -1.19; Rh -1.40 0.61 1.19; Rh -0.63 1.40 -1.19; Rh 1.40 -0.63 1.19; Rh 0.03 3.04 0.92; Rh 3.04 0.03 -0.92; Rh -3.05 -0.03 -0.92; Rh -0.03 -3.05 0.92; Rh 2.45 1.79 1.15; Rh 1.79 2.45 -1.15; Rh -1.80 -2.45 -1.15; Rh -2.45 -1.80 1.15; Rh 0.60 1.21 2.97; Rh 1.21 0.60 -2.97; Rh -1.22 -0.60 -2.97; Rh -0.60 -1.23 2.97; Rh -3.63 1.80 1.17; Rh 1.81 -3.63 -1.17; Rh 3.63 -1.82 1.17; Rh -1.81 3.63 -1.17; Rh 2.41 -1.80 -3.00; Rh -1.80 2.41 3.00; Rh -2.42 1.80 -3.00; Rh 1.80 -2.42 3.00; Rh -0.01 3.03 -3.05; Rh 3.03 -0.01 3.05; Rh -0.01 -3.03 -3.05; Rh -3.03 -0.01 3.05; Rh -0.58 -4.80 -1.16; Rh 4.80 0.56 1.16; Rh 0.57 4.80 -1.16; Rh -4.80 -0.58 1.16; Rh 1.78 3.59 2.99; Rh 3.59 1.78 -2.99; Rh -3.60 -1.78 -2.98; Rh -1.78 -3.61 2.99; Rh 0.59 -1.19 -4.89; Rh -1.19 0.59 4.89; Rh 1.19 -0.61 4.89; Rh -0.61 1.19 -4.89; Rh -0.59 4.79 3.00; Rh 4.79 -0.59 -3.00; Rh -4.80 0.59 -3.00; Rh 0.59 -4.80 3.00; Rh 1.80 2.40 -4.89; Rh 3.00 0.00 -4.90; Rh -1.81 -2.40 -4.89; Rh 2.40 1.80 4.89; Rh 0.00 2.99 4.90; Rh -3.01 0.00 -4.89; Rh -2.40 -1.82 4.89; Rh 0.00 -3.01 4.90; Rh 1.80 -3.61 -4.91; Rh -3.61 1.79 4.92; Rh 4.20 -2.40 -4.91; Rh -2.40 4.20 4.91; Rh 0.60 4.82 -4.91; Rh 4.82 0.60 4.91; Rh -0.61 -4.82 -4.92; Rh -4.83 -0.62 4.91; Rh 1.20 0.60 -6.79; Rh -0.61 -1.21 6.79; Rh -1.21 -0.60 -6.79; Rh 0.60 1.19 6.80; Rh 2.39 -1.80 -6.79; Rh -1.80 2.39 6.80; Rh 1.80 -2.41 6.80; Rh -2.40 1.81 -6.79; Rh 3.00 0.00 6.80; Rh -3.00 -0.01 6.80; Rh 0.00 -3.00 -6.80; Rh 0.00 3.00 -6.80; Rh 1.80 3.60 6.79; Rh 3.60 1.81 -6.79; Rh -3.61 -1.80 -6.79; Rh -1.80 -3.62 6.79; Rh 4.79 -0.61 -6.80; Rh -0.61 4.80 6.80; Rh 1.20 -5.41 -6.80; Rh -5.40 1.20 6.80; Rh 0.59 -1.20 -8.69; Rh -0.61 1.20 -8.69; Rh -1.20 0.59 8.69; Rh 1.21 -0.61 8.69; Rh 1.80 2.40 -8.69; Rh 3.00 0.01 -8.69; Rh -0.01 3.00 8.69; Rh -3.01 0.01 -8.69; Rh -1.80 -2.40 -8.69; Rh -2.40 -1.81 8.69; Rh 2.40 1.80 8.69; Rh -0.01 -3.01 8.69; Rh 1.80 -3.61 -8.69; Rh -3.61 1.80 8.69; Rh -2.40 4.20 8.69; Rh -0.61 -4.81 -8.69; Rh -4.80 -0.61 8.69; Rh 0.59 4.81 -8.69; Rh 4.81 0.59 8.69; Rh 4.21 -2.41 -8.69; Rh 0.60 1.19 10.58; Rh -0.59 -1.21 10.59; Rh 1.18 0.60 -10.60; Rh -1.20 -0.59 -10.60; Rh 2.40 -1.80 -10.56; Rh -1.80 2.39 10.59; Rh 3.00 0.00 10.59; Rh -3.01 0.00 10.59; Rh 1.79 -2.41 10.59; Rh -0.01 2.99 -10.60; Rh -2.40 1.80 -10.60; Rh -0.01 -3.02 -10.60; Rh -3.61 -1.80 -10.56; Rh 1.79 3.60 10.59; Rh -1.80 -3.62 10.59; Rh 3.61 1.80 -10.60; Rh -0.59 4.80 10.59; Rh 4.81 -0.59 -10.60; Rh -5.41 1.19 10.58; Rh 1.18 -5.41 -10.60; Rh 0.61 -1.22 -12.41; Rh -1.19 0.60 12.49; Rh 1.20 -0.59 12.50; Rh -0.61 1.20 -12.66; Rh 2.98 -0.02 -12.41; Rh -1.82 -2.38 -12.41; Rh 1.82 2.42 -12.41; Rh -3.03 -0.02 -12.41; Rh -2.40 -1.81 12.46; Rh 2.39 1.79 12.50; Rh 0.00 2.98 12.50; Rh 0.00 -3.03 12.50; Rh 1.82 -3.59 -12.41; Rh -3.62 1.79 12.50; Rh 4.19 -2.38 -12.41; Rh -2.41 4.20 12.46; Rh -4.81 -0.59 12.50; Rh -0.61 -4.81 -12.66; Rh 6.62 -1.22 -12.41; Rh -1.19 6.61 12.49; Rh -0.62 -1.23 14.31; Rh -2.98 -0.02 14.31; Rh 3.03 -0.02 14.31; Rh -1.83 2.41 14.31; Rh 2.40 -1.80 -14.46; Rh 1.82 3.62 14.31; Rh -3.61 -1.80 -14.46; Rh -0.62 4.78 14.31; Rh 4.18 2.41 14.31; Rh -4.19 3.62 14.31"}, "run_times": ["relaxations with the learned potential PET-MAD, which propose the guest's sites, 4 runs (108 to 150 atoms): 69 to 548 s each on 16 vCPUs (AMD EPYC, Intel Xeon).", "r²SCAN relaxation, 4 runs (108 to 109 atoms): 141 to 539 s each on 8 vCPUs (AMD EPYC, Intel Xeon).", "r²SCAN single point, with a search for lower electronic states, in the DFT code, 20 runs (108 to 151 atoms): 40 to 149 s each on one H100.", "PBEsol stresses of the perfect crystal, for its lattice, in the DFT code (1 atoms): 6 s on 16 vCPUs (AMD EPYC).", "PBEsol single point, with a search for lower electronic states, in the DFT code, 4 runs (109 to 151 atoms): 24 to 62 s each on one H100.", "PBEsol single point, with a search for lower electronic states, in the DFT code, 3 runs (108 to 150 atoms): 31 to 52 s each on one H200.", "RPBE stresses of the perfect crystal, for its lattice, in the DFT code (1 atoms): 5 s on 16 vCPUs (AMD EPYC).", "RPBE single point, with a search for lower electronic states, in the DFT code, 5 runs (108 to 151 atoms): 22 to 66 s each on one H100.", "r²SCAN relaxation, 2 runs (150 atoms): 12 to 20 s each on one H200.", "r²SCAN relaxation, 38 runs (149 to 151 atoms): 12 to 33 s each on one H100.", "r²SCAN single point, with a search for lower electronic states, in the DFT code, 2 runs (150 atoms): 74 to 120 s each on one H200.", "r²SCAN single point, with a search for lower electronic states, in the DFT code, 3 runs (151 atoms): 1,819 to 2,879 s each on 16 vCPUs (AMD EPYC, Intel Xeon).", "RPBE single point, with a search for lower electronic states, in the DFT code, 2 runs (150 atoms): 39 to 46 s each on one H200."]}